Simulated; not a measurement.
{"property": "how strain changes a point defect's energies", "host": "germanium", "formula": "Ge", "defect": "As on a site of Ge paired with P on a site of Ge", "symbol": "As_Ge–P_Ge", "method": "Plane-wave PAW DFT, in a supercell of 256 sites with one k-point away from Γ, Gaussian smearing of 0.01 eV and no symmetry, at 0 K and without vibrations, dispersion or spin–orbit coupling. Each charge starts from its own lowest site, structure and spin, which a search of many sites, rebonded shapes and random moves had found in r²SCAN and HSE06, without strain and with an older build. Other low shapes or spins were tried again here, and any that came lower was taken. HSE06 relaxed the atoms to 0.005 eV/Å without strain, and to 0.01 at each strain of the series. DD-r²SCAN and r²SCAN each moved the atoms again, without strain. Each method has its own lattice and elastic constants, and its cutoff's middle is 390 eV in HSE06, 450 eV in DD-r²SCAN and 450 eV in r²SCAN. DD-r²SCAN is a dielectric-dependent global hybrid on r²SCAN, whose 5.8% of exact exchange is the inverse of r²SCAN's optical permittivity. Each relaxed cell was searched for lower electronic states, with an open shell's net spin held. A strained one starts from the unstrained structure and magnetic order, so another form may come lower under strain. Dipoles come from the stress less the perfect supercell's, averaged over the defect's own symmetry. Charged formation energies have Kumagai and Oba's correction, with r²SCAN's static permittivity and its slope in the strain. Their dipoles take the band edge's own slope, in place of the program's estimated offset.", "known_error": "Against measurements, and as a share of their mean size, HSE06 missed the volumes of 12 dopants in Si, Ge, GaAs and diamond by 20% on average, the pressure shifts of 16 levels in Si, Ge, GaAs and InP by 19%, and the traceless dipoles of 6 defects in Si and diamond by 26%, with every clear sign right. Most of those levels' shifts are largely the band's own. No other host was checked, and so no oxide or nitride.", "definitions": "Strain and stress are positive in tension. The conventional cell's a lies along x and its b in the plane of x and y, and tensors are listed as xx, yy, zz, yz, xz and xy. The elastic dipole is minus the formation energy's slope in the strain, with the atoms' chemical potentials fixed. The relaxation volume is that energy's slope in the pressure, where 1 Å³ is 6.24 meV/GPa. It's the crystal's change of volume at a fixed number of sites. An atom's listed neighbours are only its nearest, and may leave out bonds that are over about a tenth longer. A charged defect's values depend on where its electrons go, and have the Fermi level tied to the valence band's top unless they name the conduction band. Where a strain splits either edge, dipoles and slopes take its mean, while the series takes the highest valence state and the lowest conduction one. Germanium's gap and conduction edge are taken at L, as in the real crystal, though a method can put Γ lower. Under biaxial strain the crystal is a film on the named plane with a free face, and under uniaxial stress a bar along the named direction with free sides, both by linear elasticity. Slopes are for the printed orientation under each equivalent plane or direction. The series takes at each sign the one that lowers the energy most, as if the defect could turn. Each charge is oriented and turned by itself, so the difference of two charges' printed slopes needn't be a level's.", "notes": ["In this host relaxation volumes, and the slopes that follow from them, depend on the supercell's size. In r²SCAN a larger supercell changed 9 of 13 tested states' relaxation volumes in this host by 12 to 36%.", "At the charge +2: In the search this pair lay above its separated parts at every Fermi level, so it isn't bound, and would last only while they can't move.", "At the charge +1: In the search this pair lay above its separated parts at every Fermi level, so it isn't bound, and would last only while they can't move."], "host_crystal": {"space_group": "Fd-3m", "a_b_c_Å": {"HSE06": [5.686, 5.686, 5.686], "DD-r²SCAN": [5.667, 5.667, 5.667], "r²SCAN": [5.676, 5.676, 5.676]}, "volume_per_atom_Å3": {"HSE06": 22.98, "DD-r²SCAN": 22.75, "r²SCAN": 22.86}, "bulk_modulus_GPa": {"HSE06": 72, "DD-r²SCAN": 74, "r²SCAN": 72}, "elastic_constants_in_HSE06_GPa": {"C11": 128, "C12": 44, "C44": 68}, "band_gap_eV": {"HSE06": 0.74, "DD-r²SCAN": 0.67, "r²SCAN": 0.43}, "gap_under_pressure_meV_per_GPa": {"HSE06": 50.6, "DD-r²SCAN": 48.3, "r²SCAN": 46.5}, "dipole_to_add_per_unit_charge_for_the_conduction_band_in_HSE06_eV": [3.7, 3.7, 3.7, 0.0, 0.0, 0.0]}, "states": [{"charge": 2, "net_spin_μB": 0, "structure_in_HSE06": {"point_group_within_0.04_Å": "3m", "in_words": "One P has 1 As at 2.42 Å and 3 Ge at 2.45 Å, and lies on a site of Ge, which in the perfect crystal has 4 neighbours at a mean 2.46 Å. One As has 1 P at 2.42 Å and 3 Ge at 2.54 Å, and lies on a site of Ge, which in the perfect crystal has 4 neighbours at a mean 2.46 Å.", "nearest_atoms_Å": ["P -0.70 -0.70 0.70", "As 0.70 0.70 -0.70", "Ge -2.10 -2.10 -0.73", "Ge 0.73 -2.10 2.10", "Ge -2.10 0.73 2.10", "Ge 2.17 2.17 0.75", "Ge 2.17 -0.75 -2.17", "Ge -0.75 2.17 -2.17"]}, "Bader_charges_and_volumes_in_HSE06": "P -0.55 e and 24.6 Å³; As -0.28 e and 26.1 Å³", "elastic_dipole_eV": {"HSE06": [0.2, 0.2, 0.2, 0.0, 0.0, 0.0], "DD-r²SCAN": [0.6, 0.6, 0.6, 0.0, 0.0, 0.0], "r²SCAN": [0.8, 0.8, 0.8, -0.1, -0.1, 0.1]}, "relaxation_volume_Å3": {"HSE06": 0.4, "DD-r²SCAN": 1.3, "r²SCAN": 1.7}, "relaxation_volume_with_the_Fermi_level_at_the_conduction_band_Å3": {"HSE06": 16.6, "DD-r²SCAN": 16.8, "r²SCAN": 16.6}, "slopes_of_the_formation_energy": {"meV_per_%_of_biaxial_strain": {"(0 0 1), (0 1 0), (1 0 0)": {"HSE06": -2, "DD-r²SCAN": -8, "r²SCAN": -10}}, "meV_per_%_of_strain_under_uniaxial_stress": {"[1 1 0], [1 -1 0], [1 0 -1], [0 1 1], [1 0 1], [0 1 -1]": {"HSE06": -1, "DD-r²SCAN": -4, "r²SCAN": -5}}}}, {"charge": 1, "net_spin_μB": 1, "structure_in_HSE06": {"point_group_within_0.04_Å": "3m", "in_words": "One P has 3 Ge at 2.38 to 2.39 Å and 1 As at 2.70 Å, and lies 0.20 Å from a site of Ge, which in the perfect crystal has 4 neighbours at a mean 2.46 Å. One As has 3 Ge at 2.49 Å and 1 P at 2.70 Å, and lies on a site of Ge, which in the perfect crystal has 4 neighbours at a mean 2.46 Å. The largest moments, in μB, are 0.26 on P and 0.21 on As.", "nearest_atoms_Å": ["P -0.78 0.78 -0.78", "As 0.78 -0.78 0.78", "Ge -2.11 2.11 0.69", "Ge -2.11 -0.69 -2.11", "Ge 0.69 2.11 -2.11", "Ge 2.22 -2.22 -0.64", "Ge -0.64 -2.22 2.22", "Ge 2.22 0.64 2.22"]}, "Bader_charges_and_volumes_in_HSE06": "P -0.60 e and 25.2 Å³; As -0.33 e and 26.8 Å³", "elastic_dipole_eV": {"HSE06": [0.7, 0.7, 0.7, -3.2, 3.2, -3.2], "DD-r²SCAN": [1.0, 1.0, 1.0, -3.2, 3.2, -3.2], "r²SCAN": [1.2, 1.2, 1.2, -3.1, 3.1, -3.1]}, "relaxation_volume_Å3": {"HSE06": 1.4, "DD-r²SCAN": 2.3, "r²SCAN": 2.7}, "relaxation_volume_with_the_Fermi_level_at_the_conduction_band_Å3": {"HSE06": 9.6, "DD-r²SCAN": 10.0, "r²SCAN": 10.2}, "slopes_of_the_formation_energy": {"meV_per_%_of_biaxial_strain": {"(0 0 1), (0 1 0), (1 0 0)": {"HSE06": -9, "DD-r²SCAN": -14, "r²SCAN": -16}}, "meV_per_%_of_strain_under_uniaxial_stress": {"[1 1 0], [1 0 -1], [0 1 1]": {"HSE06": 28, "DD-r²SCAN": 26, "r²SCAN": 24}, "[1 -1 0], [1 0 1], [0 1 -1]": {"HSE06": -36, "DD-r²SCAN": -40, "r²SCAN": -39}}}}, {"charge": 0, "net_spin_μB": 0, "structure_in_HSE06": {"point_group_within_0.04_Å": "3m", "in_words": "One P lies between the sites, with 3 Ge at 2.34 Å. One As has 3 Ge at 2.48 Å, and lies on a site of Ge, which in the perfect crystal has 4 neighbours at a mean 2.46 Å. A site of Ge, which in the perfect crystal has 4 neighbours at a mean 2.46 Å, is empty, with 1 As at 2.32 Å and 3 Ge at 2.48 Å from its middle.", "nearest_atoms_Å": ["P -0.88 0.88 -0.88", "As 1.11 -1.11 1.11", "Ge -1.68 1.68 1.17", "Ge -1.68 -1.17 -1.68", "Ge 1.17 1.68 -1.68", "Ge 2.62 -2.62 -0.14", "Ge -0.14 -2.62 2.62", "Ge 2.62 0.14 2.62"]}, "Bader_charges_and_volumes_in_HSE06": "P -0.70 e and 24.3 Å³; As -0.37 e and 29.1 Å³", "elastic_dipole_eV": {"HSE06": [0.2, 0.2, 0.2, -3.3, 3.3, -3.3], "DD-r²SCAN": [0.6, 0.6, 0.6, -3.3, 3.3, -3.3], "r²SCAN": [0.7, 0.7, 0.7, -3.2, 3.2, -3.2]}, "relaxation_volume_Å3": {"HSE06": 0.3, "DD-r²SCAN": 1.4, "r²SCAN": 1.6}, "slopes_of_the_formation_energy": {"meV_per_%_of_biaxial_strain": {"(0 0 1), (0 1 0), (1 0 0)": {"HSE06": -2, "DD-r²SCAN": -8, "r²SCAN": -9}}, "meV_per_%_of_strain_under_uniaxial_stress": {"[1 1 0], [1 0 -1], [0 1 1]": {"HSE06": 33, "DD-r²SCAN": 30, "r²SCAN": 28}, "[1 -1 0], [1 0 1], [0 1 -1]": {"HSE06": -35, "DD-r²SCAN": -38, "r²SCAN": -37}}}}], "levels": [{"transition": "(+2/+1)", "notes": ["In r²SCAN it lies outside the gap."], "above_the_valence_band_eV": {"HSE06": 0.2, "DD-r²SCAN": 0.08, "r²SCAN": -0.03}, "growth_of_its_distance_from_the_valence_band_meV_per_GPa": {"HSE06": 7, "DD-r²SCAN": 6, "r²SCAN": 6}, "growth_of_its_distance_from_the_conduction_band_meV_per_GPa": {"HSE06": 44, "DD-r²SCAN": 42, "r²SCAN": 40}}, {"transition": "(+1/0)", "above_the_valence_band_eV": {"HSE06": 0.35, "DD-r²SCAN": 0.32, "r²SCAN": 0.21}, "growth_of_its_distance_from_the_valence_band_meV_per_GPa": {"HSE06": -7, "DD-r²SCAN": -5, "r²SCAN": -7}, "growth_of_its_distance_from_the_conduction_band_meV_per_GPa": {"HSE06": 58, "DD-r²SCAN": 54, "r²SCAN": 54}}], "agreement_of_the_methods": "Each of the defect's volumes and slopes has 3 methods. Of the 16 that aren't close to zero, they agree on every sign, and their range is a median 15% of the largest size. They agree on the order of the charges' volumes.", "series_in_HSE06": {"hydrostatic_pressure": {"volume_change_%": [-1.5, 0.0, 1.5], "pressure_GPa": [1.13, 0.0, -1.04], "band_gap_eV": [0.796, 0.74, 0.686], "charge_+2": {"change_in_formation_energy_meV": [1, 0, -1], "the_same_at_the_conduction_band_meV": [112, 0, -110], "mean_distance_from_P_to_its_1_nearest_As_Å": [2.403, 2.415, 2.427], "mean_distance_from_As_to_its_1_nearest_P_Å": [2.403, 2.415, 2.427]}, "charge_+1": {"change_in_formation_energy_meV": [9, 0, -10], "the_same_at_the_conduction_band_meV": [64, 0, -64], "mean_distance_from_P_to_its_3_nearest_Ge_Å": [2.373, 2.385, 2.397], "mean_distance_from_As_to_its_3_nearest_Ge_Å": [2.475, 2.488, 2.5]}, "charge_0": {"change_in_formation_energy_meV": [0, 0, -4], "mean_distance_from_P_to_its_3_nearest_Ge_Å": [2.332, 2.341, 2.35], "mean_distance_from_As_to_its_3_nearest_Ge_Å": [2.465, 2.475, 2.484]}, "(+2/+1)_above_the_valence_band_eV": [0.207, 0.199, 0.19], "(+1/0)_above_the_valence_band_eV": [0.337, 0.346, 0.351]}, "biaxial_strain_on_(0 0 1)_unless_another_is_named": {"strain_%": [-2.0, -1.0, 0.0, 1.0, 2.0], "stress_GPa": [-3.05, -1.47, 0.0, 1.36, 2.62], "volume_change_per_unit_strain": 1.3, "band_gap_eV": [0.715, 0.735, 0.74, 0.598, 0.45], "rise_of_the_valence_top_beyond_its_mean_slope_meV": [101, 48, 0, 91, 179], "what_spin–orbit_coupling_would_add_to_that_rise_meV": [1, 0, 0, -35, -54], "charge_+2": {"change_in_formation_energy_meV": [194, 95, 0, 178, 345], "the_same_at_the_conduction_band_meV": [143, 84, 0, -107, -236], "mean_distance_from_P_to_its_1_nearest_As_Å": [2.397, 2.406, 2.415, 2.424, 2.433], "mean_distance_from_As_to_its_1_nearest_P_Å": [2.397, 2.406, 2.415, 2.424, 2.433]}, "charge_+1": {"change_in_formation_energy_meV": [92, 50, 0, 77, 141], "the_same_at_the_conduction_band_meV": [66, 45, 0, -65, -149], "mean_distance_from_P_to_its_3_nearest_Ge_Å": [2.365, 2.375, 2.385, 2.396, 2.409], "mean_distance_from_As_to_its_3_nearest_Ge_Å": [2.467, 2.477, 2.488, 2.498, 2.51]}, "charge_0": {"change_in_formation_energy_meV": [-22, -4, 0, -8, -27], "mean_distance_from_P_to_its_3_nearest_Ge_Å": [2.326, 2.334, 2.341, 2.35, 2.357], "mean_distance_from_As_to_its_3_nearest_Ge_Å": [2.459, 2.467, 2.475, 2.482, 2.491]}, "(+2/+1)_above_the_valence_band_eV": [0.097, 0.154, 0.199, 0.098, -0.005], "notes": ["At +2%, (+2/+1) lies in the valence band, so the charge +2 isn't stable in the gap there, though the supercell holds it."], "(+1/0)_above_the_valence_band_eV": [0.232, 0.291, 0.346, 0.261, 0.177]}, "uniaxial_stress_along_[1 1 0]_unless_another_is_named": {"strain_%": [-1.0, 0.0, 1.0], "stress_GPa": [-1.42, 0.0, 1.35], "volume_change_per_unit_strain": 0.64, "band_gap_eV": [0.639, 0.74, 0.616], "rise_of_the_valence_top_beyond_its_mean_slope_meV": [68, 0, 44], "what_spin–orbit_coupling_would_add_to_that_rise_meV": [-27, 0, -12], "charge_+2": {"change_in_formation_energy_meV": [136, 0, 86], "the_same_at_the_conduction_band_meV": [-67, 0, -163], "mean_distance_from_P_to_its_1_nearest_As_Å": [2.405, 2.415, 2.425], "mean_distance_from_As_to_its_1_nearest_P_Å": [2.405, 2.415, 2.425]}, "charge_+1": {"direction": ["[1 1 0]", null, "[1 -1 0]"], "change_in_formation_energy_meV": [38, 0, 2], "the_same_at_the_conduction_band_meV": [-64, 0, -123], "mean_distance_from_P_to_its_3_nearest_Ge_Å": [2.378, 2.385, 2.388], "mean_distance_from_As_to_its_3_nearest_Ge_Å": [2.48, 2.488, 2.49]}, "charge_0": {"direction": ["[1 1 0]", null, "[1 -1 0]"], "change_in_formation_energy_meV": [-36, 0, -38], "mean_distance_from_P_to_its_3_nearest_Ge_Å": [2.335, 2.341, 2.343], "mean_distance_from_As_to_its_3_nearest_Ge_Å": [2.468, 2.475, 2.476]}, "(+2/+1)_above_the_valence_band_eV": [0.101, 0.199, 0.115], "(+1/0)_above_the_valence_band_eV": [0.272, 0.346, 0.306]}}, "run_times": ["HSE06 relaxation and search for lower states of the perfect supercell, in the DFT code (256 atoms): 84 s on one H200.", "HSE06 relaxation and search for lower states, in the DFT code, 3 runs (256 atoms): 84 to 95 s each on one H200.", "HSE06 relaxations and searches for lower states under strain of the perfect supercell, in the DFT code, 4 runs (256 atoms): 146 to 266 s each on one H200.", "HSE06 relaxations and searches for lower states under strain, in the DFT code, 3 runs (256 atoms): 592 to 628 s each on one H200.", "r²SCAN relaxation and search for lower states of the perfect supercell, in the DFT code (256 atoms): 252 s on 32 vCPUs (AMD EPYC).", "r²SCAN relaxation, in the DFT code, 2 runs (256 atoms): 240 to 546 s each on 32 vCPUs (AMD EPYC, Intel Xeon).", "DD-r²SCAN relaxation and search for lower states of the perfect supercell, in the DFT code (256 atoms): 108 s on one H200.", "DD-r²SCAN relaxation and search for lower states, in the DFT code, 3 runs (256 atoms): 98 to 113 s each on one H200.", "r²SCAN relaxation and search for lower states, in the DFT code, 3 runs (256 atoms): 251 to 714 s each on 32 vCPUs (AMD EPYC, Intel Xeon)."]}